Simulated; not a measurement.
{"material": "Pm-3m RuAl(110) on Pbam Ca₂SnO₄(010)", "family": "metals on semiconductors and insulators", "design": {"substrate": "Ca2SnO4", "film": "RuAl", "fit": 1}, "method": "One abrupt interface between two stoichiometric slabs in vacuum, at 0 K, with the film strained to the substrate. Indices are on the axes of each space group's standard setting. Each crystal was relaxed beforehand in r²SCAN+rVV10 in VASP. The learned potential PET-MAD ranked its faces and endings, and with D3 chose the arrangement, and but for magnetic metals and some other magnets set the film's thinning and inner displacements and each slab's far face, which DFT holds as they are. r²SCAN+rVV10 in our DFT code (PAW, 480 eV, dipole correction) relaxed up to 6 Å on each side of the interface, and the same atoms of each slab alone, for up to three pairs of endings. The values are those of the pair with the highest work of separation less the cost of its two cuts, which is the potential's less what the bare slabs gain in DFT. Band edges are those of the unstrained bulk crystals in HSE06, plus any spin–orbit shift from r²SCAN in VASP, lined up by the atoms' potentials in each slab's middle, and followed to the interface along any field there.", "check_against_measurements": {"summary": "The barriers were compared with published measurements on 249 pairs, whatever face was measured and with a pair's two barriers related by its measured gap, and were 0.45 eV off for electrons and 0.53 for holes (root mean square), with the largest misses on wide gaps. Their differences between two substrates under one metal beat predicting none, though for electrons only narrowly without the gaps of over 5 eV, but those between two metals on one substrate didn't: they were 0.44 eV off against 0.38, though 70% of those measured at 0.2 eV or more had the right sign. The works were compared with those of 62 pairs, mostly from liquid drops on ceramics or glass and then raised by 28% (the median by which the solid metals' calculated surface energies exceed their liquids' measured surface tensions), and were 0.76 J/m² too high on average, most of all on nitrides, SiC and diamond, and their differences were worse than predicting none (1.04 against 0.54 J/m²). The dipole is unchecked. Where two metals' barriers were calculated to differ by 0.65 eV or more, the measured difference was typically a third of that, so a ranking of metals is the calculation's, and may not hold in real contacts. The 25 electron barriers that were calculated at 0.6 eV or less, with 1.5 eV or more for holes, were 0.5 eV too low on average. About a fifth of the library was added after this comparison: most of its magnets, ordered alloys and semimetals, every crystal of over 24 atoms, and those with Pr, Nd or a noble gas. Eleven electron barriers with those metals, seven of them Cr's, were then 0.77 eV off, or 0.43 without Cr on BN, which was 2.2 eV too low. Three more were stopped unfinished.", "properties": {"electron barrier": {"bar": "missed, with an error in a change of substrate of 0.63 eV, against a bar of 0.40 and 1.31 for predicting no change", "least_change_taken_as_resolved": "0.65 eV"}, "hole barrier": {"bar": "missed, with an error in a change of substrate of 0.80 eV, against a bar of 0.40 and 1.71 for predicting no change", "least_change_taken_as_resolved": "0.8 eV"}}, "failed": {"a barrier's change between two metals on one substrate": "an error of 0.44 eV, against a bar of 0.40 and 0.38 for predicting no change", "work of separation": "an error in a change of 1.04 J/m², against a bar of 0.45 and 0.54 for predicting no change"}}, "known_limit": "Against measurements of liquid metals on crystals with a gap, this method's works of separation did worse than predicting no change. They are those of ideal, clean faces, and can be many times the measured ones, above all on diamond, SiC and nitrides.", "warnings": ["Nothing tests how far the two crystals would react in time, or whether this interface could be grown. Other faces, endings or oxygen contents can give very different values."], "caution": "Some of these results are doubtful; see the notes after them.", "substrate": {"formula": "Ca2SnO4", "space_group": "Pbam", "lattice_lengths_A": [5.748, 9.68, 3.268], "face": "(010)", "cells_in_the_ending": 1, "outer_planes_before_relaxing": "O, Sn at 0.5 Å, O at 1.0 Å, CaO at 2.3 Å", "on_the_relaxed_bare_face": "each element's outermost atom lies at a depth of 0.0 Å for O, 0.6 Å for Sn and 2.2 Å for Ca", "hse06_gap_eV": 4.47, "r2scan_rvv10_gap_without_spin_orbit_coupling_eV": 3.46, "spin_orbit_coupling_included": true, "bare_ionisation_energy_eV": 7.91, "bare_electron_affinity_eV": 3.43}, "film": {"formula": "RuAl", "space_group": "Pm-3m", "lattice_lengths_A": [2.979, 2.979, 2.979], "face": "(110)", "cells_in_the_ending": 1, "outer_planes_before_relaxing": "RuAl, RuAl at 2.1 Å", "on_the_relaxed_bare_face": "each element's outermost atom lies at a depth of 0.0 Å for Al and 0.0 Å for Ru", "note": "The lattice lengths are the unstrained crystal's, and the bare levels the strained film's.", "bare_work_function_eV": 4.83}, "fit": "6 cells of RuAl(110) on 4 of Ca₂SnO₄(010), with [001] along [100], in 75.1 Å² and 184 atoms; the film is strained by +3.4% and −3.5% in the plane and +0.6% along its normal", "values": {"electron_barrier_eV": 0.67, "hole_barrier_eV": 3.8, "work_of_separation_J_per_m2": 2.42, "shortest_distance_across_A": 1.8, "interface_dipole_eV": 0.72}, "standard_errors": {}, "definitions": {"electron_barrier_eV": "The substrate's conduction edge less the Fermi level.", "hole_barrier_eV": "The Fermi level less the substrate's valence edge.", "work_of_separation_J_per_m2": "The energy to part the interface into two relaxed slabs, with the film still strained.", "shortest_distance_across_A": "The shortest distance between an atom of the substrate and one of the film.", "interface_dipole_eV": "How far joining raises the film's levels against the substrate's, from where a common vacuum level puts them."}, "search": ["the learned potential PET-MAD, with D3's dispersion, relaxed 30 placings of 3 pairs of endings, and has a work of separation of 2.54 J/m² for this one", "Ca₂SnO₄ ends, before relaxing and in one cell of its face, in O, Sn at 0.5 Å, O at 1.0 Å, CaO at 2.3 Å", "RuAl ends, before relaxing and in one cell of its face, in RuAl, RuAl at 2.1 Å"], "other_endings": ["in the same DFT with Ca₂SnO₄ ending in CaO, CaO at 1.3 Å, O at 2.6 Å, which ranks 1.12 J/m² behind: electron barrier 0.52 eV, hole barrier 3.95 eV, dipole +2.74 eV and work of separation 1.30 J/m², with a bare ionisation energy of 6.04 eV for Ca₂SnO₄ and Al–O nearest across (its joined cell's furthest atom, of Al, moved 0.67 Å; less sure, for a field in a slab)", "in the same DFT with Ca₂SnO₄ ending in CaO, O at 1.4 Å, Sn at 1.9 Å, O at 2.3 Å, which ranks 1.28 J/m² behind: electron barrier 0.82 eV, hole barrier 3.65 eV, dipole +2.47 eV and work of separation 1.14 J/m², with a bare ionisation energy of 6.01 eV for Ca₂SnO₄ and Al–O nearest across (its joined cell's furthest atom, of Al, moved 0.52 Å)"], "bonding": "shortest distance across 1.80 Å (Al–O, the film's atom first); contacts within 1.17 times their covalent radii and 0.7 Å of both atoms' shortest: Al–O 6.7 per nm² at 1.80–1.90 Å, Ru–O 9.3 per nm² at 2.02–2.31 Å, Ru–Sn 5.3 per nm² at 2.52–2.75 Å, Al–Sn 2.7 per nm² at 2.76–2.81 Å", "structure": {"cell_A": [[0.0, 5.748, 0.0], [-13.072, 0.0, 0.0], [0.0, 0.0, 44.8]], "symbols": "Ca O O Ca O Sn O Ca O O Ca O Sn O Ca O O Ca O Sn O Ca O O Ca O Sn O Ca O O Ca O Sn O Ca O O Ca O Sn O Ca O O Ca O Sn O Ca O O Ca O Sn O Ca O O Ca O Sn O Ca O O Ca O Sn O Ca O O Ca O Sn O Ca O O Ca O Sn O Ca O O Ca O Sn O Ca O O Ca O Sn O Ca O O Ca O Sn O Ca O O Ca O Sn O Ru Al Ru Al Ru Al Ru Al Ru Al Ru Al Ru Al Ru Al Ru Al Ru Al Ru Al Ru Al Ru Al Ru Al Ru Al Ru Al Ru Al Ru Al Ru Al Ru Al Ru Al Ru Al Ru Al Ru Al Ru Al Ru Al Ru Al Ru Al Ru Al Ru Al Ru Al Ru Al Ru Al Ru Al Ru Al Ru Al", "substrate_atoms": 112, "positions_from_the_learned_potential_A": [[-9.8, 2.17, 7.26], [-8.17, 0.71, 7.25], [-8.17, 3.59, 8.23], [-9.8, 5.29, 8.38], [-9.8, 1.56, 9.7], [-8.17, 2.86, 10.14], [-9.8, 4.16, 10.61], [-9.8, 0.4, 11.9], [-8.17, 2.09, 12.01], [-8.17, 4.96, 13.11], [-9.8, 3.28, 13.22], [-9.8, 1.31, 14.5], [-8.17, 0.0, 14.98], [-9.8, 4.44, 15.45], [-9.8, 2.47, 16.74], [-8.17, 0.79, 16.85], [-8.17, 3.66, 17.95], [-9.8, 5.35, 18.06], [-9.8, 1.57, 19.34], [-8.17, 2.87, 19.82], [-9.81, 4.19, 20.32], [-9.8, 0.42, 21.57], [-8.18, 2.09, 21.68], [-8.19, 4.91, 22.93], [-9.81, 3.32, 22.97], [-9.84, 1.29, 23.9], [-8.17, 0.34, 24.6], [-9.53, 3.77, 25.73], [-6.54, 2.17, 7.26], [-4.9, 0.71, 7.25], [-4.9, 3.59, 8.23], [-6.54, 5.29, 8.38], [-6.54, 1.56, 9.7], [-4.9, 2.86, 10.14], [-6.54, 4.16, 10.61], [-6.54, 0.4, 11.9], [-4.9, 2.09, 12.01], [-4.9, 4.96, 13.11], [-6.54, 3.28, 13.22], [-6.54, 1.31, 14.5], [-4.9, 0.0, 14.98], [-6.54, 4.44, 15.45], [-6.54, 2.47, 16.74], [-4.9, 0.79, 16.85], [-4.9, 3.66, 17.95], [-6.54, 5.35, 18.06], [-6.54, 1.57, 19.34], [-4.9, 2.87, 19.82], [-6.53, 4.16, 20.33], [-6.53, 0.39, 21.54], [-4.88, 2.08, 21.68], [-4.88, 4.88, 22.92], [-6.54, 3.27, 22.87], [-6.52, 1.18, 23.75], [-4.9, 0.29, 24.6], [-6.59, 2.47, 25.93], [-3.27, 2.17, 7.26], [-1.63, 0.71, 7.25], [-1.63, 3.59, 8.23], [-3.27, 5.29, 8.38], [-3.27, 1.56, 9.7], [-1.63, 2.86, 10.14], [-3.27, 4.16, 10.61], [-3.27, 0.4, 11.9], [-1.63, 2.09, 12.01], [-1.63, 4.96, 13.11], [-3.27, 3.28, 13.22], [-3.27, 1.31, 14.5], [-1.63, 0.0, 14.98], [-3.27, 4.44, 15.45], [-3.27, 2.47, 16.74], [-1.63, 0.79, 16.85], [-1.63, 3.66, 17.95], [-3.27, 5.35, 18.06], [-3.27, 1.57, 19.34], [-1.63, 2.87, 19.82], [-3.27, 4.18, 20.31], [-3.27, 0.39, 21.57], [-1.65, 2.08, 21.66], [-1.63, 4.89, 22.91], [-3.26, 3.26, 22.96], [-3.2, 1.22, 23.93], [-1.55, 0.24, 24.61], [-3.44, 3.77, 25.76], [-13.07, 2.17, 7.26], [-11.44, 0.71, 7.25], [-11.44, 3.59, 8.23], [-13.07, 5.29, 8.38], [-0.0, 1.56, 9.7], [-11.44, 2.86, 10.14], [-13.07, 4.16, 10.61], [0.0, 0.4, 11.9], [-11.44, 2.09, 12.01], [-11.44, 4.96, 13.11], [0.0, 3.28, 13.22], [0.0, 1.31, 14.5], [-11.44, 0.0, 14.98], [0.0, 4.44, 15.45], [0.0, 2.47, 16.74], [-11.44, 0.79, 16.85], [-11.44, 3.66, 17.95], [0.0, 5.35, 18.06], [0.0, 1.57, 19.34], [-11.44, 2.87, 19.82], [-13.07, 4.18, 20.34], [-0.0, 0.44, 21.53], [-11.42, 2.1, 21.67], [-11.45, 4.96, 22.94], [-13.05, 3.33, 22.8], [-0.05, 1.36, 23.78], [-11.54, 0.38, 24.59], [-12.24, 3.58, 25.72], [-6.58, 5.21, 37.54], [-8.75, 0.9, 37.55], [-8.75, 5.21, 35.44], [-6.57, 0.9, 35.46], [-6.57, 5.21, 33.35], [-8.75, 0.9, 33.34], [-8.77, 5.21, 31.23], [-6.58, 0.9, 31.25], [-6.56, 5.23, 29.15], [-8.75, 0.89, 29.14], [-8.66, 5.23, 26.95], [-6.54, 0.99, 27.09], [-2.22, 5.21, 37.54], [-4.4, 0.9, 37.55], [-4.4, 5.21, 35.44], [-2.22, 0.9, 35.46], [-2.22, 5.21, 33.35], [-4.4, 0.9, 33.34], [-4.38, 5.22, 31.24], [-2.21, 0.9, 31.23], [-2.2, 5.19, 29.12], [-4.39, 0.9, 29.14], [-4.42, 5.22, 26.96], [-2.32, 0.94, 27.2], [-10.93, 5.21, 37.54], [-0.04, 0.9, 37.55], [-0.04, 5.21, 35.44], [-10.93, 0.9, 35.46], [-10.93, 5.21, 33.35], [-0.04, 0.9, 33.34], [-0.03, 5.21, 31.22], [-10.94, 0.89, 31.21], [-10.94, 5.16, 29.07], [-0.02, 0.88, 29.09], [-0.05, 5.24, 26.73], [-10.78, 0.9, 27.19], [-6.58, 2.34, 37.54], [-8.75, 3.78, 37.55], [-8.75, 2.34, 35.44], [-6.57, 3.77, 35.46], [-6.57, 2.34, 33.35], [-8.75, 3.77, 33.34], [-8.76, 2.34, 31.24], [-6.57, 3.79, 31.25], [-6.57, 2.35, 29.19], [-8.74, 3.77, 29.13], [-8.7, 2.39, 27.03], [-6.54, 3.88, 27.06], [-2.22, 2.34, 37.54], [-4.4, 3.78, 37.55], [-4.4, 2.34, 35.44], [-2.22, 3.77, 35.46], [-2.22, 2.34, 33.35], [-4.4, 3.77, 33.34], [-4.39, 2.34, 31.25], [-2.21, 3.78, 31.25], [-2.2, 2.35, 29.15], [-4.39, 3.77, 29.14], [-4.39, 2.41, 27.04], [-2.16, 3.77, 27.04], [-10.93, 2.34, 37.54], [-0.04, 3.78, 37.55], [-0.04, 2.34, 35.44], [-10.93, 3.77, 35.46], [-10.93, 2.34, 33.35], [-0.04, 3.77, 33.34], [-0.03, 2.34, 31.22], [-10.93, 3.77, 31.23], [-10.93, 2.35, 29.09], [-0.03, 3.77, 29.06], [-0.11, 2.32, 26.95], [-10.9, 3.73, 26.93]], "relaxed_positions_A": [[-9.8, 2.17, 7.26], [-8.17, 0.71, 7.25], [-8.17, 3.59, 8.23], [-9.8, 5.29, 8.38], [-9.8, 1.56, 9.7], [-8.17, 2.86, 10.14], [-9.8, 4.16, 10.61], [-9.8, 0.4, 11.9], [-8.17, 2.09, 12.01], [-8.17, 4.96, 13.11], [-9.8, 3.28, 13.22], [-9.8, 1.31, 14.5], [-8.17, 0.0, 14.98], [-9.8, 4.44, 15.45], [-9.8, 2.47, 16.74], [-8.17, 0.79, 16.85], [-8.17, 3.66, 17.95], [-9.8, 5.35, 18.06], [-9.8, 1.57, 19.34], [-8.17, 2.87, 19.82], [-9.8, 4.19, 20.3], [-9.81, 0.41, 21.58], [-8.18, 2.09, 21.68], [-8.18, 4.9, 22.93], [-9.81, 3.3, 22.98], [-9.85, 1.26, 23.88], [-8.17, 0.33, 24.6], [-9.56, 3.78, 25.75], [-6.54, 2.17, 7.26], [-4.9, 0.71, 7.25], [-4.9, 3.59, 8.23], [-6.54, 5.29, 8.38], [-6.54, 1.56, 9.7], [-4.9, 2.86, 10.14], [-6.54, 4.16, 10.61], [-6.54, 0.4, 11.9], [-4.9, 2.09, 12.01], [-4.9, 4.96, 13.11], [-6.54, 3.28, 13.22], [-6.54, 1.31, 14.5], [-4.9, 0.0, 14.98], [-6.54, 4.44, 15.45], [-6.54, 2.47, 16.74], [-4.9, 0.79, 16.85], [-4.9, 3.66, 17.95], [-6.54, 5.35, 18.06], [-6.54, 1.57, 19.34], [-4.9, 2.87, 19.82], [-6.54, 4.17, 20.31], [-6.53, 0.39, 21.56], [-4.89, 2.07, 21.67], [-4.88, 4.87, 22.92], [-6.54, 3.26, 22.88], [-6.52, 1.18, 23.75], [-4.89, 0.29, 24.61], [-6.7, 2.51, 25.94], [-3.27, 2.17, 7.26], [-1.63, 0.71, 7.25], [-1.63, 3.59, 8.23], [-3.27, 5.29, 8.38], [-3.27, 1.56, 9.7], [-1.63, 2.86, 10.14], [-3.27, 4.16, 10.61], [-3.27, 0.4, 11.9], [-1.63, 2.09, 12.01], [-1.63, 4.96, 13.11], [-3.27, 3.28, 13.22], [-3.27, 1.31, 14.5], [-1.63, 0.0, 14.98], [-3.27, 4.44, 15.45], [-3.27, 2.47, 16.74], [-1.63, 0.79, 16.85], [-1.63, 3.66, 17.95], [-3.27, 5.35, 18.06], [-3.27, 1.57, 19.34], [-1.63, 2.87, 19.82], [-3.27, 4.19, 20.29], [-3.26, 0.38, 21.58], [-1.64, 2.08, 21.66], [-1.63, 4.88, 22.9], [-3.25, 3.25, 22.98], [-3.2, 1.19, 23.89], [-1.55, 0.22, 24.62], [-3.4, 3.77, 25.75], [-13.07, 2.17, 7.26], [-11.44, 0.71, 7.25], [-11.44, 3.59, 8.23], [-13.07, 5.29, 8.38], [-0.0, 1.56, 9.7], [-11.44, 2.86, 10.14], [-13.07, 4.16, 10.61], [0.0, 0.4, 11.9], [-11.44, 2.09, 12.01], [-11.44, 4.96, 13.11], [0.0, 3.28, 13.22], [0.0, 1.31, 14.5], [-11.44, 0.0, 14.98], [0.0, 4.44, 15.45], [0.0, 2.47, 16.74], [-11.44, 0.79, 16.85], [-11.44, 3.66, 17.95], [0.0, 5.35, 18.06], [0.0, 1.57, 19.34], [-11.44, 2.87, 19.82], [-13.07, 4.18, 20.31], [-0.0, 0.42, 21.55], [-11.42, 2.09, 21.67], [-11.44, 4.94, 22.93], [-13.04, 3.3, 22.86], [-0.03, 1.31, 23.77], [-11.53, 0.33, 24.61], [-12.23, 3.53, 25.69], [-6.59, 5.24, 37.56], [-8.77, 0.93, 37.57], [-8.77, 5.24, 35.46], [-6.59, 0.93, 35.48], [-6.59, 5.24, 33.37], [-8.77, 0.93, 33.36], [-8.78, 5.24, 31.25], [-6.59, 0.93, 31.27], [-6.59, 5.26, 29.15], [-8.8, 0.93, 29.18], [-8.67, 5.3, 26.96], [-6.55, 1.02, 27.11], [-2.23, 5.24, 37.56], [-4.41, 0.93, 37.57], [-4.41, 5.24, 35.46], [-2.23, 0.93, 35.48], [-2.23, 5.24, 33.37], [-4.41, 0.93, 33.36], [-4.41, 5.25, 31.25], [-2.23, 0.93, 31.25], [-2.22, 5.21, 29.14], [-4.4, 0.94, 29.16], [-4.43, 5.26, 26.96], [-2.31, 0.96, 27.22], [-10.95, 5.24, 37.56], [-0.06, 0.93, 37.57], [-0.05, 5.24, 35.46], [-10.95, 0.93, 35.48], [-10.95, 5.24, 33.37], [-0.05, 0.93, 33.36], [-0.06, 5.23, 31.22], [-10.95, 0.92, 31.22], [-10.97, 5.19, 29.09], [-0.05, 0.91, 29.1], [-0.06, 5.29, 26.7], [-10.86, 0.93, 27.22], [-6.59, 2.37, 37.56], [-8.77, 3.8, 37.57], [-8.77, 2.37, 35.46], [-6.59, 3.8, 35.48], [-6.59, 2.37, 33.37], [-8.77, 3.8, 33.36], [-8.77, 2.37, 31.26], [-6.59, 3.82, 31.28], [-6.59, 2.39, 29.18], [-8.77, 3.8, 29.16], [-8.72, 2.39, 27.05], [-6.56, 3.92, 27.06], [-2.23, 2.37, 37.56], [-4.41, 3.8, 37.57], [-4.41, 2.37, 35.46], [-2.23, 3.8, 35.48], [-2.23, 2.37, 33.37], [-4.41, 3.8, 33.36], [-4.42, 2.37, 31.26], [-2.23, 3.8, 31.28], [-2.22, 2.38, 29.16], [-4.42, 3.8, 29.16], [-4.41, 2.42, 27.05], [-2.18, 3.8, 27.07], [-10.95, 2.37, 37.56], [-0.06, 3.8, 37.57], [-0.05, 2.37, 35.46], [-10.95, 3.8, 35.48], [-10.95, 2.37, 33.37], [-0.05, 3.8, 33.36], [-0.05, 2.37, 31.23], [-10.95, 3.8, 31.26], [-10.96, 2.39, 29.12], [-0.06, 3.79, 29.09], [-0.16, 2.34, 26.98], [-10.92, 3.75, 26.94]], "largest_force_eV_per_A": 0.057}, "notes_on_the_results": {"warnings": ["The joined cell has rearranged, moving an atom of O in Ca₂SnO₄ by 2.1 Å, and another search could end elsewhere.", "The crystals have begun to react or mix, and the values include that. These atoms have lost at least half of their shortest bonds to their own crystal, and are bonded to the other: 4 O of Ca₂SnO₄ (from Sn to Al)."]}, "run_times": ["structure search with the learned potential PET-MAD and D3 (184 atoms): 405 s on 16 vCPUs (AMD EPYC).", "r²SCAN+rVV10 potentials and edges of a bulk crystal in our DFT code (14 atoms): 17 s on 16 vCPUs (Intel Xeon).", "HSE06 band edges of a bulk crystal in our DFT code (14 atoms): 13 s on 16 vCPUs (AMD EPYC).", "r²SCAN+rVV10 relaxation of a slab in our DFT code, 7 runs (72 to 184 atoms): 46 to 1,546 s each on 16 vCPUs (AMD EPYC, Intel Xeon).", "r²SCAN+rVV10 single point of a slab in our DFT code, 3 runs (184 atoms): 331 to 421 s each on 60 vCPUs (AMD EPYC).", "r²SCAN+rVV10 single point of a slab in our DFT code, 4 runs (72 to 112 atoms): 39 to 227 s each on 16 vCPUs (AMD EPYC, Intel Xeon)."]}